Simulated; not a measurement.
{"formula": "Rb2RaBr4", "space_group": "I-42d", "property": "effective masses", "method": {"name": "r²SCAN+rVV10 without spin–orbit coupling or phonons, as the bare bands' conductivity masses, averaged over each edge's carriers at 300 K", "program": "The DFT code and BoltzTraP2 26.3.1"}, "notes": ["A carrier's mass is the harmonic mean over directions.", "The distance to the next band is the least at one k-point, among the states within 0.1 eV of the edge.", "Spin–orbit coupling on its heavy atoms can change the masses markedly.", "Spin–orbit coupling splits a degenerate valence top, and can make the holes' density-of-states mass lighter.", "Coordinates of k are in the reciprocal axes of the conventional cell.", "The remaining notes are on the crystal's structure and ground state.", "Nearly all the compounds of Ra from which the hull is built are copies of like elements' compounds, so a missing competing phase is likelier than usual.", "The gap of a halide in r²SCAN+rVV10 is typically 25 to 35% too narrow, by our tests.", "With spin–orbit coupling a gap in r²SCAN+rVV10 is usually too narrow, so it needn't be nearer the real one than the gap without."], "caution": "Some of these results are doubtful; see the notes after them.", "structure": {"cell": {"a": 10.029, "c": 10.081}, "sites": [["Rb", "8d", 0.3833, 0.25, 0.125], ["Ra", "4a", 0, 0, 0], ["Br", "16e", 0.0725, 0.1766, 0.2938]], "relaxed_in": "r²SCAN+rVV10", "starting_structure": "a guess, made by putting other elements into another crystal's structure, with its cell estimated from like compounds, by learned potentials and a fit to DFT's volumes"}, "values": {"electron_mass_mₑ": 0.32, "electron_density_of_states_mass_mₑ": 0.32, "effective_density_of_conduction_states_at_300_K_per_cm3": 4.4e+18, "conduction_bottom_at": "Γ", "distance_to_the_next_conduction_band_eV": 0.78, "hole_mass_mₑ": 4.5, "hole_masses_by_direction_mₑ": {"in the ab plane": 4.1, "along c": 5.6}, "hole_density_of_states_mass_mₑ": 8.8, "effective_density_of_valence_states_at_300_K_per_cm3": 6.6e+20, "valence_top_at": "zone-boundary point k = (0, 0, 1)", "distance_to_the_next_valence_band_eV": 0.0}, "ground_state": {"method": "r²SCAN+rVV10", "program": "dft", "energy_above_hull_meV_per_atom": 0, "magnetic_order": "none"}, "notes_on_the_results": {"notes": ["Two bands meet at the valence top, to within 5 meV.", "With spin–orbit coupling the valence top is at Γ, so the holes' masses may differ from these."], "on_the_method": {"known_error": "We have no test on bands as narrow as its holes', whose masses depend strongly on the functional, and whose real carriers often hop as small polarons, while in our tests the electrons' masses of 12 semiconductors were 8% off HSE06's."}}, "run_times": {"this_property": ["r²SCAN+rVV10 single point with band energies (14 atoms, 3×3×3 k-mesh, bands at 17 k-points): 74 s on 4 vCPUs (Intel Xeon).", "r²SCAN+rVV10 single point with band energies, 5 runs (14 atoms, 3×3×3 k-mesh): from 35 s (bands at 46 k-points) to 3.1 min (bands at 320 k-points) on 16 vCPUs (Intel Xeon), summing to 9.7 min.", "BoltzTraP2, band interpolation and Boltzmann transport (14 atoms, 10 bands, 342 irreducible k-points): 7 s on 4 vCPUs (AMD EPYC).", "Together these used 2.7 vCPU-hours."]}}